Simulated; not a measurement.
{"formula": "HfZr3W8", "space_group": "R3m", "property": "Bader charges", "method": {"name": "r²SCAN, with Bader's analysis of the density", "program": "our DFT code", "known_error": "In our tests on over 100 crystals, our DFT code's and VASP's mean charges of an element differed by 0.01 e in the median, and by about 0.3 e at most, in perchlorates, where our DFT code's match a calculation with all the electrons."}, "notes": ["A Bader charge is not an oxidation state: in a salt it's usually smaller, and in an alloy it also counts how the atoms share the space.", "Our own script averages the atoms' charges, and gives any maximum of the density on a bond between two like atoms of a non-metal or metalloid to those atoms.", "Electrons between the atoms, as in an electride, count as an atom's unless the density has a maximum there.", "The values leave out spin–orbit coupling."], "values": {"mean_charges_e": {"Hf": 1.53, "Zr": 1.54, "W": -0.77}, "mean_basin_volumes_Å3": {"Hf": 14.5, "Zr": 14.2, "W": 20.5}}, "structure": {"cell": {"a": 5.387, "c": 26.401}, "sites": [["Hf", "3a", 0, 0, 0], ["Zr", "3a", 0, 0, 0.1247], ["Zr", "3a", 0, 0, 0.4999], ["Zr", "3a", 0, 0, 0.6251], ["W", "3a", 0, 0, 0.3124], ["W", "3a", 0, 0, 0.8125], ["W", "9b", 0.1665, 0.8335, 0.896], ["W", "9b", 0.1668, 0.8332, 0.3955]], "relaxed_in": "r²SCAN", "starting_structure": "a guess, made by putting other elements into another crystal's structure, and relaxing or resizing it with learned potentials"}, "ground_state": {"method": "r²SCAN", "program": "our DFT code", "energy_above_hull_meV_per_atom": 0, "magnetic_order": "none"}, "run_times": {"this_property": ["Our DFT code, r²SCAN single point with Bader charges (12 atoms, 500 k-points): 71 s on 4 vCPUs (AMD EPYC)."]}}